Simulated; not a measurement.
{"material": "Cmcm Fe₃Al₂Si₄(001) on R-3m MgCN₂(01-12)", "family": "metals on semiconductors and insulators", "design": {"substrate": "MgCN2", "film": "Fe3Al2Si4", "fit": 1}, "method": "One abrupt interface between two stoichiometric slabs in vacuum, at 0 K, with the film strained to the substrate. Indices are on the axes of each space group's standard setting. Each crystal was relaxed beforehand in r²SCAN+rVV10 in VASP. The learned potential PET-MAD ranked its faces and endings, and with D3 chose the arrangement, and but for magnetic metals and some other magnets set the film's thinning and inner displacements and each slab's far face, which DFT holds as they are. r²SCAN+rVV10 in our DFT code (PAW, 480 eV, dipole correction) relaxed up to 6 Å on each side of the interface, and the same atoms of each slab alone, for up to three pairs of endings. The values are those of the pair with the highest work of separation less the cost of its two cuts, which is the potential's less what the bare slabs gain in DFT. Band edges are those of the unstrained bulk crystals in HSE06, plus any spin–orbit shift from r²SCAN in VASP, lined up by the atoms' potentials in each slab's middle, and followed to the interface along any field there.", "check_against_measurements": {"summary": "The barriers were compared with published measurements on 249 pairs, whatever face was measured and with a pair's two barriers related by its measured gap, and were 0.45 eV off for electrons and 0.53 for holes (root mean square), with the largest misses on wide gaps. Their differences between two substrates under one metal beat predicting none, though for electrons only narrowly without the gaps of over 5 eV, but those between two metals on one substrate didn't: they were 0.44 eV off against 0.38, though 70% of those measured at 0.2 eV or more had the right sign. The works were compared with those of 62 pairs, mostly from liquid drops on ceramics or glass and then raised by 28% (the median by which the solid metals' calculated surface energies exceed their liquids' measured surface tensions), and were 0.76 J/m² too high on average, most of all on nitrides, SiC and diamond, and their differences were worse than predicting none (1.04 against 0.54 J/m²). The dipole is unchecked. Where two metals' barriers were calculated to differ by 0.65 eV or more, the measured difference was typically a third of that, so a ranking of metals is the calculation's, and may not hold in real contacts. The 25 electron barriers that were calculated at 0.6 eV or less, with 1.5 eV or more for holes, were 0.5 eV too low on average. About a fifth of the library was added after this comparison: most of its magnets, ordered alloys and semimetals, every crystal of over 24 atoms, and those with Pr, Nd or a noble gas. Eleven electron barriers with those metals, seven of them Cr's, were then 0.77 eV off, or 0.43 without Cr on BN, which was 2.2 eV too low. Three more were stopped unfinished.", "properties": {"electron barrier": {"bar": "missed, with an error in a change of substrate of 0.63 eV, against a bar of 0.40 and 1.31 for predicting no change", "least_change_taken_as_resolved": "0.65 eV"}, "hole barrier": {"bar": "missed, with an error in a change of substrate of 0.80 eV, against a bar of 0.40 and 1.71 for predicting no change", "least_change_taken_as_resolved": "0.8 eV"}}, "failed": {"a barrier's change between two metals on one substrate": "an error of 0.44 eV, against a bar of 0.40 and 0.38 for predicting no change", "work of separation": "an error in a change of 1.04 J/m², against a bar of 0.45 and 0.54 for predicting no change"}}, "known_limit": "Against measurements of liquid metals on crystals with a gap, this method's works of separation did worse than predicting no change. They are those of ideal, clean faces, and can be many times the measured ones, above all on diamond, SiC and nitrides. Our DFT code often warns that a k-mesh, which is shifted off Γ, lacks the crystal's symmetry. For 107 bulk crystals with that warning, the HSE06 gaps were within 0.1 eV of VASP's. Its effect on the slabs is untested.", "warnings": ["Nothing tests how far the two crystals would react in time, or whether this interface could be grown. Other faces, endings or oxygen contents can give very different values."], "caution": "Some of these results are doubtful; see the notes after them.", "substrate": {"formula": "MgCN2", "space_group": "R-3m", "lattice_lengths_A": [3.243, 3.243, 14.116], "face": "(01-12)", "cells_in_the_ending": 1, "outer_planes_before_relaxing": "N, MgC at 0.5 Å, N at 0.9 Å, N at 2.6 Å", "on_the_relaxed_bare_face": "each element's outermost atom lies at a depth of 0.0 Å for N, 0.3 Å for C and 0.5 Å for Mg", "hse06_gap_eV": 5.03, "r2scan_rvv10_gap_without_spin_orbit_coupling_eV": 4.21, "spin_orbit_coupling_included": false, "bare_ionisation_energy_eV": 6.16, "bare_electron_affinity_eV": 1.13}, "film": {"formula": "Fe3Al2Si4", "space_group": "Cmcm", "lattice_lengths_A": [3.621, 12.104, 9.961], "face": "(001)", "cells_in_the_ending": 1, "outer_planes_before_relaxing": "FeAl, FeSi₂ at 1.4 Å, FeAl at 2.7 Å", "on_the_relaxed_bare_face": "each element's outermost atom lies at a depth of 0.0 Å for Al, 0.3 Å for Fe and 1.2 Å for Si", "note": "The lattice lengths are the unstrained crystal's, and the bare levels the strained film's.", "bare_work_function_eV": 3.95}, "fit": "3 cells of Fe₃Al₂Si₄(001) on 4 of MgCN₂(01-12), with [110] along [2-1-10], in 65.7 Å² and 193 atoms; the film is strained by +2.7% and −2.7% in the plane and +0.5% along its normal", "values": {"electron_barrier_eV": 1.32, "hole_barrier_eV": 3.7, "work_of_separation_J_per_m2": 1.08, "shortest_distance_across_A": 1.85, "interface_dipole_eV": 1.49}, "standard_errors": {}, "definitions": {"electron_barrier_eV": "The substrate's conduction edge less the Fermi level.", "hole_barrier_eV": "The Fermi level less the substrate's valence edge.", "work_of_separation_J_per_m2": "The energy to part the interface into two relaxed slabs, with the film still strained.", "shortest_distance_across_A": "The shortest distance between an atom of the substrate and one of the film.", "interface_dipole_eV": "How far joining raises the film's levels against the substrate's, from where a common vacuum level puts them."}, "search": ["the learned potential PET-MAD, with D3's dispersion, relaxed 48 placings of 3 pairs of endings, and has a work of separation of 1.25 J/m² for this one", "MgCN₂ ends, before relaxing and in one cell of its face, in N, MgC at 0.5 Å, N at 0.9 Å, N at 2.6 Å", "Fe₃Al₂Si₄ ends, before relaxing and in one cell of its face, in FeAl, FeSi₂ at 1.4 Å, FeAl at 2.7 Å"], "other_endings": ["in the same DFT with Fe₃Al₂Si₄ ending in Si₂, FeAl at 1.3 Å, FeSi₂ at 2.6 Å, which ranks 0.42 J/m² behind: electron barrier 2.10 eV, hole barrier 2.93 eV, dipole +1.47 eV and work of separation 0.67 J/m², with a bare work function of 4.70 eV for Fe₃Al₂Si₄ and Si–N nearest across (its joined cell's furthest atom, of N, moved 0.78 Å)", "in the same DFT with Fe₃Al₂Si₄ ending in Si, FeAl at 1.0 Å, FeSi₂ at 2.4 Å (the cut goes through a plane of Si₂, and leaves it partly filled, with Si), which ranks 0.65 J/m² behind: electron barrier 2.35 eV, hole barrier 2.67 eV, dipole +1.72 eV and work of separation 0.44 J/m², with a bare work function of 5.20 eV for Fe₃Al₂Si₄ and Si–N nearest across (its joined cell's furthest atom, of Si, moved 1.63 Å; less sure, for a rearranged joined cell)"], "bonding": "shortest distance across 1.85 Å (Fe–C, the film's atom first); contacts within 1.17 times their covalent radii and 0.7 Å of both atoms' shortest: Fe–C 1.5 per nm² at 1.85 Å, Al–N 4.6 per nm² at 1.99–2.03 Å, Fe–N 4.6 per nm² at 2.09–2.16 Å", "structure": {"cell_A": [[-6.486, 0.0, 0.0], [-3.243, -10.128, 0.0], [0.0, 0.0, 46.08]], "symbols": "N Mg C N N Mg C N N Mg C N N Mg C N N Mg C N N Mg C N N Mg C N N Mg C N N Mg C N N Mg C N N Mg C N N Mg C N N Mg C N N Mg C N N Mg C N N Mg C N N Mg C N N Mg C N N Mg C N N Mg C N N Mg C N N Mg C N N Mg C N N Mg C N N Mg C N N Mg C N N Mg C N N Mg C N Si Si Al Fe Fe Si Si Fe Al Si Si Al Fe Fe Si Si Fe Al Si Si Al Fe Fe Si Si Fe Al Si Si Al Fe Fe Si Si Fe Al Si Si Al Fe Fe Si Si Fe Al Si Si Al Fe Fe Si Si Fe Al Si Si Al Fe Fe Si Si Fe Al Si Si Al Fe Fe Si Si Fe Al Si Si Al Fe Fe Si Si Fe Al", "substrate_atoms": 112, "positions_from_the_learned_potential_A": [[-4.87, -2.59, 6.94], [-3.24, -1.28, 7.38], [-4.86, -3.75, 7.27], [-4.86, -4.93, 7.64], [-3.24, -1.51, 9.51], [-4.87, -0.12, 9.88], [-6.49, -2.65, 9.93], [-6.49, -3.8, 10.34], [-4.86, -0.48, 12.06], [-6.49, -4.15, 12.51], [-4.86, -1.62, 12.51], [-4.86, -2.76, 12.97], [-3.24, -4.51, 14.67], [-4.86, -3.11, 15.12], [-3.24, -0.58, 15.12], [-6.49, -1.72, 15.57], [-4.86, -3.47, 17.28], [-6.49, -2.08, 17.73], [-4.86, -4.61, 17.73], [-4.86, -0.68, 18.18], [-3.3, -2.38, 20.0], [-4.91, -0.96, 20.21], [-6.44, -3.52, 20.35], [-6.37, -4.68, 20.72], [-5.03, -1.3, 23.93], [-6.25, -4.94, 22.82], [-4.53, -2.57, 24.1], [-4.71, -3.75, 23.6], [-1.62, -2.59, 6.94], [-6.49, -1.28, 7.38], [-1.62, -3.75, 7.27], [-1.62, -4.93, 7.64], [-6.49, -1.51, 9.51], [-1.62, -0.12, 9.88], [-3.24, -2.65, 9.93], [-3.24, -3.8, 10.34], [-1.62, -0.48, 12.06], [-3.24, -4.15, 12.51], [-1.62, -1.62, 12.51], [-1.62, -2.76, 12.97], [-6.49, -4.51, 14.67], [-1.62, -3.11, 15.12], [-6.49, -0.58, 15.12], [-3.24, -1.72, 15.57], [-1.62, -3.47, 17.28], [-3.24, -2.08, 17.73], [-1.62, -4.61, 17.73], [-1.62, -0.68, 18.18], [-6.51, -2.36, 19.99], [-1.69, -1.0, 20.35], [-3.24, -3.53, 20.4], [-3.17, -4.68, 20.82], [-1.7, -1.36, 22.69], [-3.15, -4.98, 22.98], [-1.56, -2.49, 23.08], [-1.42, -3.66, 23.45], [-4.87, -7.65, 6.94], [-3.24, -6.35, 7.38], [-4.86, -8.81, 7.27], [-4.86, -10.0, 7.64], [-3.24, -6.57, 9.51], [-4.87, -5.18, 9.88], [-6.49, -7.72, 9.93], [-6.49, -8.87, 10.34], [-4.86, -5.55, 12.06], [-6.49, -9.22, 12.51], [-4.86, -6.69, 12.51], [-4.86, -7.82, 12.97], [-3.24, -9.57, 14.67], [-4.86, -8.18, 15.12], [-3.24, -5.65, 15.12], [-6.49, -6.79, 15.57], [-4.86, -8.53, 17.28], [-6.49, -7.14, 17.73], [-4.86, -9.67, 17.73], [-4.86, -5.75, 18.18], [-3.19, -7.52, 19.94], [-4.8, -6.11, 20.3], [-6.55, -8.67, 20.49], [-6.65, -9.79, 21.01], [-4.73, -6.44, 22.53], [-6.68, -10.08, 23.22], [-4.96, -7.52, 23.04], [-5.16, -8.63, 23.53], [-8.11, -7.65, 6.94], [-6.49, -6.35, 7.38], [-8.11, -8.81, 7.27], [-8.11, -10.0, 7.64], [-6.49, -6.57, 9.51], [-8.11, -5.18, 9.88], [-3.24, -7.72, 9.93], [-3.24, -8.87, 10.34], [-8.11, -5.55, 12.06], [-3.24, -9.22, 12.51], [-8.11, -6.69, 12.51], [-8.11, -7.82, 12.97], [-6.49, -9.57, 14.67], [-8.11, -8.18, 15.12], [-6.49, -5.65, 15.12], [-3.24, -6.79, 15.57], [-8.11, -8.53, 17.28], [-3.24, -7.14, 17.73], [-8.11, -9.67, 17.73], [-8.11, -5.75, 18.18], [-6.45, -7.57, 19.98], [-8.04, -6.05, 20.27], [-3.25, -8.64, 20.41], [-3.31, -9.77, 20.9], [-7.94, -6.32, 22.45], [-3.51, -9.92, 22.99], [-8.19, -7.42, 22.86], [-8.45, -8.52, 23.36], [-5.18, -6.71, 39.14], [-3.84, -8.94, 39.08], [-8.19, -7.71, 38.22], [-5.76, -8.39, 37.86], [-3.33, -9.08, 36.67], [-4.1, -7.0, 36.67], [-6.46, -6.38, 36.71], [-5.76, -8.38, 35.42], [-8.21, -7.71, 35.29], [-3.75, -8.96, 34.34], [-4.85, -6.8, 34.03], [-6.87, -8.05, 33.1], [-2.83, -7.37, 32.95], [-5.28, -6.68, 31.7], [-4.45, -8.77, 31.69], [-8.64, -9.37, 31.7], [-2.83, -7.35, 30.47], [-6.86, -8.05, 30.29], [-4.86, -6.79, 29.37], [-3.72, -8.91, 29.05], [-8.12, -7.64, 28.08], [-5.72, -8.37, 27.98], [-3.28, -9.02, 26.79], [-4.32, -6.94, 26.35], [-6.59, -6.32, 26.1], [-5.83, -8.47, 25.48], [-8.32, -7.97, 25.26], [-6.26, -10.09, 39.14], [-1.68, -2.18, 39.08], [-6.03, -0.96, 38.22], [-3.6, -1.64, 37.86], [-1.17, -2.32, 36.67], [-1.94, -0.24, 36.67], [-7.54, -9.76, 36.71], [-3.6, -1.63, 35.42], [-6.05, -0.96, 35.29], [-1.58, -2.21, 34.34], [-2.69, -0.05, 34.03], [-4.7, -1.3, 33.1], [-0.67, -0.62, 32.95], [-6.36, -10.06, 31.7], [-2.29, -2.01, 31.69], [-6.47, -2.62, 31.7], [-0.66, -0.61, 30.48], [-4.65, -1.3, 30.31], [-2.64, -0.04, 29.35], [-1.58, -2.25, 29.09], [-6.05, -0.93, 28.22], [-3.58, -1.63, 28.0], [-1.17, -2.29, 26.86], [-1.91, -0.23, 26.5], [-7.46, -9.73, 26.8], [-3.76, -1.65, 25.55], [-6.09, -0.94, 25.56], [-4.09, -3.34, 39.14], [-2.76, -5.56, 39.08], [-7.11, -4.34, 38.22], [-4.68, -5.02, 37.86], [-2.25, -5.7, 36.67], [-3.02, -3.62, 36.67], [-5.38, -3.0, 36.71], [-4.68, -5.0, 35.42], [-7.13, -4.34, 35.29], [-2.67, -5.58, 34.34], [-3.77, -3.42, 34.03], [-5.79, -4.67, 33.1], [-1.75, -3.99, 32.95], [-4.2, -3.31, 31.7], [-3.37, -5.39, 31.69], [-7.56, -6.0, 31.7], [-1.8, -4.05, 30.45], [-5.82, -4.67, 30.26], [-3.79, -3.44, 29.34], [-2.73, -5.61, 28.96], [-7.18, -4.48, 28.04], [-4.71, -5.03, 27.93], [-2.35, -5.82, 26.62], [-3.04, -3.65, 26.63], [-5.42, -3.02, 26.84], [-4.94, -4.79, 25.42], [-7.37, -4.03, 25.31]], "relaxed_positions_A": [[-4.87, -2.59, 6.94], [-3.24, -1.28, 7.38], [-4.86, -3.75, 7.27], [-4.86, -4.93, 7.64], [-3.24, -1.51, 9.51], [-4.87, -0.12, 9.88], [-6.49, -2.65, 9.93], [-6.49, -3.8, 10.34], [-4.86, -0.48, 12.06], [-6.49, -4.15, 12.51], [-4.86, -1.62, 12.51], [-4.86, -2.76, 12.97], [-3.24, -4.51, 14.67], [-4.86, -3.11, 15.12], [-3.24, -0.58, 15.12], [-6.49, -1.72, 15.57], [-4.86, -3.47, 17.28], [-6.49, -2.08, 17.73], [-4.86, -4.61, 17.73], [-4.86, -0.68, 18.18], [-3.32, -2.38, 19.94], [-4.92, -0.99, 20.27], [-6.44, -3.53, 20.31], [-6.37, -4.69, 20.68], [-5.04, -1.28, 23.85], [-6.23, -4.94, 22.83], [-4.48, -2.56, 24.02], [-4.7, -3.73, 23.51], [-1.62, -2.59, 6.94], [-6.49, -1.28, 7.38], [-1.62, -3.75, 7.27], [-1.62, -4.93, 7.64], [-6.49, -1.51, 9.51], [-1.62, -0.12, 9.88], [-3.24, -2.65, 9.93], [-3.24, -3.8, 10.34], [-1.62, -0.48, 12.06], [-3.24, -4.15, 12.51], [-1.62, -1.62, 12.51], [-1.62, -2.76, 12.97], [-6.49, -4.51, 14.67], [-1.62, -3.11, 15.12], [-6.49, -0.58, 15.12], [-3.24, -1.72, 15.57], [-1.62, -3.47, 17.28], [-3.24, -2.08, 17.73], [-1.62, -4.61, 17.73], [-1.62, -0.68, 18.18], [-6.52, -2.36, 19.94], [-1.71, -1.01, 20.42], [-3.24, -3.54, 20.35], [-3.17, -4.69, 20.75], [-1.73, -1.33, 22.59], [-3.13, -5.0, 23.06], [-1.58, -2.48, 22.98], [-1.41, -3.64, 23.36], [-4.87, -7.65, 6.94], [-3.24, -6.35, 7.38], [-4.86, -8.81, 7.27], [-4.86, -10.0, 7.64], [-3.24, -6.57, 9.51], [-4.87, -5.18, 9.88], [-6.49, -7.72, 9.93], [-6.49, -8.87, 10.34], [-4.86, -5.55, 12.06], [-6.49, -9.22, 12.51], [-4.86, -6.69, 12.51], [-4.86, -7.82, 12.97], [-3.24, -9.57, 14.67], [-4.86, -8.18, 15.12], [-3.24, -5.65, 15.12], [-6.49, -6.79, 15.57], [-4.86, -8.53, 17.28], [-6.49, -7.14, 17.73], [-4.86, -9.67, 17.73], [-4.86, -5.75, 18.18], [-3.18, -7.53, 19.88], [-4.79, -6.12, 20.34], [-6.55, -8.66, 20.41], [-6.65, -9.78, 20.92], [-4.71, -6.45, 22.45], [-6.7, -10.07, 23.27], [-4.97, -7.53, 22.96], [-5.19, -8.62, 23.47], [-8.11, -7.65, 6.94], [-6.49, -6.35, 7.38], [-8.11, -8.81, 7.27], [-8.11, -10.0, 7.64], [-6.49, -6.57, 9.51], [-8.11, -5.18, 9.88], [-3.24, -7.72, 9.93], [-3.24, -8.87, 10.34], [-8.11, -5.55, 12.06], [-3.24, -9.22, 12.51], [-8.11, -6.69, 12.51], [-8.11, -7.82, 12.97], [-6.49, -9.57, 14.67], [-8.11, -8.18, 15.12], [-6.49, -5.65, 15.12], [-3.24, -6.79, 15.57], [-8.11, -8.53, 17.28], [-3.24, -7.14, 17.73], [-8.11, -9.67, 17.73], [-8.11, -5.75, 18.18], [-6.44, -7.55, 19.9], [-8.04, -6.06, 20.31], [-3.25, -8.65, 20.37], [-3.31, -9.77, 20.86], [-7.93, -6.29, 22.4], [-3.51, -9.92, 23.03], [-8.19, -7.42, 22.77], [-8.45, -8.51, 23.28], [-5.14, -6.7, 39.12], [-3.8, -8.92, 39.06], [-8.15, -7.7, 38.2], [-5.72, -8.38, 37.84], [-3.29, -9.06, 36.65], [-4.06, -6.98, 36.65], [-6.42, -6.37, 36.69], [-5.72, -8.37, 35.4], [-8.17, -7.7, 35.27], [-3.71, -8.94, 34.32], [-4.81, -6.79, 34.02], [-6.83, -8.03, 33.08], [-2.79, -7.35, 32.93], [-5.24, -6.67, 31.68], [-4.41, -8.75, 31.67], [-8.6, -9.36, 31.68], [-2.83, -7.34, 30.46], [-6.85, -8.03, 30.22], [-4.83, -6.78, 29.29], [-3.72, -8.9, 29.0], [-8.13, -7.64, 28.01], [-5.72, -8.39, 27.96], [-3.33, -8.99, 26.74], [-4.38, -6.88, 26.4], [-6.64, -6.27, 25.85], [-5.86, -8.43, 25.49], [-8.36, -7.93, 25.23], [-6.22, -10.08, 39.12], [-1.64, -2.17, 39.06], [-5.99, -0.95, 38.2], [-3.56, -1.63, 37.84], [-1.12, -2.31, 36.65], [-1.9, -0.23, 36.65], [-7.5, -9.74, 36.69], [-3.56, -1.61, 35.4], [-6.01, -0.95, 35.27], [-1.54, -2.19, 34.32], [-2.65, -0.03, 34.02], [-4.66, -1.28, 33.08], [-0.63, -0.6, 32.93], [-6.32, -10.04, 31.68], [-2.25, -2.0, 31.67], [-6.43, -2.61, 31.68], [-0.65, -0.61, 30.47], [-4.66, -1.27, 30.26], [-2.6, -0.04, 29.32], [-1.56, -2.25, 29.02], [-6.05, -0.91, 28.14], [-3.58, -1.59, 27.98], [-1.2, -2.28, 26.81], [-1.96, -0.25, 26.45], [-7.49, -9.72, 26.72], [-3.82, -1.65, 25.5], [-6.14, -0.92, 25.48], [-4.05, -3.32, 39.12], [-2.72, -5.54, 39.06], [-7.07, -4.32, 38.2], [-4.64, -5.0, 37.84], [-2.21, -5.69, 36.65], [-2.98, -3.6, 36.65], [-5.34, -2.99, 36.69], [-4.64, -4.99, 35.4], [-7.09, -4.32, 35.27], [-2.63, -5.57, 34.32], [-3.73, -3.41, 34.02], [-5.75, -4.66, 33.08], [-1.71, -3.98, 32.93], [-4.16, -3.29, 31.68], [-3.33, -5.38, 31.67], [-7.52, -5.98, 31.68], [-1.77, -4.02, 30.45], [-5.8, -4.64, 30.2], [-3.74, -3.42, 29.31], [-2.7, -5.58, 28.93], [-7.15, -4.48, 27.95], [-4.67, -4.97, 27.91], [-2.35, -5.78, 26.56], [-3.08, -3.61, 26.58], [-5.44, -2.98, 26.75], [-4.95, -4.76, 25.39], [-7.4, -3.98, 25.25]], "largest_force_eV_per_A": 0.143}, "notes_on_the_results": {"warnings": ["The joined cell has rearranged, moving an atom of N in MgCN₂ by 1.4 Å, and another search could end elsewhere."]}, "run_times": ["structure search with the learned potential PET-MAD and D3 (193 atoms): 790 s on 16 vCPUs (AMD EPYC).", "r²SCAN+rVV10 potentials and edges of a bulk crystal in our DFT code (4 atoms): 4 s on 16 vCPUs (AMD EPYC).", "HSE06 band edges of a bulk crystal in our DFT code (4 atoms): 6 s on 16 vCPUs (AMD EPYC).", "r²SCAN+rVV10 relaxation of a slab in our DFT code, 7 runs (81 to 193 atoms): 73 to 2,488 s each on 16 vCPUs (AMD EPYC, Intel Xeon).", "r²SCAN+rVV10 single point of a slab in our DFT code, 7 runs (81 to 193 atoms): 75 to 482 s each on 16 vCPUs (AMD EPYC, Intel Xeon)."]}